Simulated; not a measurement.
{"series": "Adsorption of H2S and the thiols, RSH, on Si(100)-(2×1), with one Cl on each dimer atom", "what_changes": "the group R", "about": "These values are gathered from the members' own records, and the series may have further members that aren't given here. A pair of members is compared in the methods that have both. The methods disagree on it if two put it in opposite orders, each by more than any stated margin, and it's otherwise too close to tell if one is within that margin. Signs are counted likewise. A percentage is null where the mean size is within the margin. Agreement between methods doesn't show that they're right.", "quantities": [{"quantity": "adsorption energy, in eV", "methods_and_checks": ["Plane-wave PAW DFT, with one adsorbate in a periodic slab's cell. A learned potential proposed the poses, r²SCAN+rVV10 relaxed the best, and the other functionals took its lowest structure, which they relaxed again on metals and left as it was elsewhere, so another form may be lower in them. Each value is for the lowest structure found in which the adsorbate stays whole, counted from the clean slab and the free adsorbate, and is negative for binding. A member that reacted in every start, or in effect in its lowest structure, is missing. Reactions weren't searched for and no barrier was calculated, so a member with no remark on a lower product may be only metastable too. Members can also differ in their cell, as each one's coverage shows, and unlike surfaces in their slab's thickness and in how fully they're ended."], "members": [{"member": "H2S", "note": "0.8 per nm²; no bond to the surface; its class is unchecked against measurements", "r²SCAN+rVV10": -0.17, "rev-vdW-DF2": -0.14, "RPBE-D3": -0.16, "HSE06-D3": -0.18, "ωB97M-V": -0.17}, {"member": "MeSH", "note": "0.8 per nm²; no bond to the surface; its class is unchecked against measurements", "r²SCAN+rVV10": -0.23, "rev-vdW-DF2": -0.2, "RPBE-D3": -0.22, "HSE06-D3": -0.25, "ωB97M-V": -0.24}, {"member": "EtSH", "note": "0.8 per nm²; no bond to the surface; its class is unchecked against measurements", "r²SCAN+rVV10": -0.27, "rev-vdW-DF2": -0.24, "RPBE-D3": -0.25, "HSE06-D3": -0.29, "ωB97M-V": -0.28}, {"member": "BuSH", "note": "0.8 per nm²; no bond to the surface; its class is unchecked against measurements", "r²SCAN+rVV10": -0.36, "rev-vdW-DF2": -0.33, "RPBE-D3": -0.34, "HSE06-D3": -0.39, "ωB97M-V": -0.39}, {"member": "HexSH", "note": "0.8 per nm²; no bond to the surface; without the slab its periodic images attract it by 0.04 eV in r²SCAN+rVV10; its class is unchecked against measurements", "r²SCAN+rVV10": -0.45, "rev-vdW-DF2": -0.44, "RPBE-D3": -0.44, "HSE06-D3": -0.51, "ωB97M-V": -0.51}, {"member": "PhSH", "note": "0.8 per nm²; no bond to the surface; its class is unchecked against measurements", "r²SCAN+rVV10": -0.38, "rev-vdW-DF2": -0.35, "RPBE-D3": -0.35, "HSE06-D3": -0.43, "ωB97M-V": -0.42}], "agreement": {"margin": 0.05, "all methods": {"on_each_member's_sign": {"agree": 6, "disagree": 0}, "on_each_pair's_order": {"agree": 13, "disagree": 0, "too_close_to_tell": 2}}, "rev-vdW-DF2 against r²SCAN+rVV10": {"on_each_member's_sign": {"agree": 6, "disagree": 0}, "on_each_pair's_order": {"agree": 13, "disagree": 0, "too_close_to_tell": 2}, "mean_difference": 0.0267, "mean_absolute_difference_as_percent_of_the_mean_size": 8.6, "mean_absolute_difference_in_changes_between_members_as_percent_of_their_mean_size": 5.2}, "RPBE-D3 against r²SCAN+rVV10": {"on_each_member's_sign": {"agree": 6, "disagree": 0}, "on_each_pair's_order": {"agree": 13, "disagree": 0, "too_close_to_tell": 2}, "mean_difference": 0.0167, "mean_absolute_difference_as_percent_of_the_mean_size": 5.4, "mean_absolute_difference_in_changes_between_members_as_percent_of_their_mean_size": 7.2}, "HSE06-D3 against r²SCAN+rVV10": {"on_each_member's_sign": {"agree": 6, "disagree": 0}, "on_each_pair's_order": {"agree": 13, "disagree": 0, "too_close_to_tell": 2}, "mean_difference": -0.0317, "mean_absolute_difference_as_percent_of_the_mean_size": 10.2, "mean_absolute_difference_in_changes_between_members_as_percent_of_their_mean_size": 18.0}, "ωB97M-V against r²SCAN+rVV10": {"on_each_member's_sign": {"agree": 6, "disagree": 0}, "on_each_pair's_order": {"agree": 13, "disagree": 0, "too_close_to_tell": 2}, "mean_difference": -0.025, "mean_absolute_difference_as_percent_of_the_mean_size": 8.1, "mean_absolute_difference_in_changes_between_members_as_percent_of_their_mean_size": 21.1}}}]}